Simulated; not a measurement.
{"material": "Fm-3m CaF₂(111) on P4₃2₁2 Cu₂S(102)", "family": "junctions of semiconductors and insulators", "design": {"substrate": "Cu2S", "film": "CaF2", "fit": 1}, "method": "One abrupt interface between two stoichiometric slabs in vacuum, at 0 K, with the film strained to the substrate. Indices are on the axes of each space group's standard setting. Each crystal was relaxed beforehand in r²SCAN+rVV10 in VASP. The learned potential PET-MAD ranked its faces and endings, and with D3 chose the arrangement, and but for magnetic metals and some other magnets set the film's thinning and inner displacements and each slab's far face, which DFT holds as they are. r²SCAN+rVV10 in our DFT code (PAW, 480 eV, dipole correction) relaxed up to 6 Å on each side of the interface, and the same atoms of each slab alone, for up to three pairs of endings. The values are those of the pair with the highest work of separation less the cost of its two cuts, which is the potential's less what the bare slabs gain in DFT. Band edges are those of the unstrained bulk crystals in HSE06, plus any spin–orbit shift from r²SCAN in VASP, lined up by the atoms' potentials in each slab's middle, and followed to the interface along any field there.", "check_against_measurements": {"summary": "The valence offsets were compared with published measurements on 103 pairs, whatever face was measured, and the conduction offsets on 40, many of them derived from measured gaps. They were 0.91 and 0.93 eV off (root mean square). Half of the valence offsets were within 0.38 eV, but 19 missed by over 1 eV, and the worst by 3.9 eV. Sorted afterwards, those with a face that is said to be made neutral by a partly filled plane, or with a warning of a field, did no better than predicting no change, and those with a gap of over 6 eV were about 1.2 eV off. The work and the dipole are unchecked. About a fifth of the library was added after this comparison: most of its magnets, ordered alloys and semimetals, every crystal of over 24 atoms, and those with Pr, Nd or a noble gas.", "properties": {"valence offset": {"bar": "missed, with a mean error in a change of 0.92 eV, against a bar of 0.35 and 1.76 for predicting no change", "least_change_taken_as_resolved": "0.95 eV"}, "conduction offset": {"bar": "missed, with a mean error in a change of 0.70 eV, against a bar of 0.35 and 1.42 for predicting no change", "least_change_taken_as_resolved": "0.95 eV"}}}, "known_limit": "Our DFT code often warns that a k-mesh, which is shifted off Γ, lacks the crystal's symmetry. For 107 bulk crystals with that warning, the HSE06 gaps were within 0.1 eV of VASP's. Its effect on the slabs is untested.", "warnings": ["Nothing tests how far the two crystals would react in time, or whether this interface could be grown. Other faces, endings or oxygen contents can give very different values."], "substrate": {"formula": "Cu2S", "space_group": "P4_32_12", "lattice_lengths_A": [3.968, 3.968, 11.116], "face": "(102)", "cells_in_the_ending": 1, "outer_planes_before_relaxing": "Cu₃, Cu₂S₄ at 1.1 Å, Cu₃ at 2.2 Å", "on_the_relaxed_bare_face": "each element's outermost atom lies at a depth of 0.0 Å for S and 0.2 Å for Cu", "hse06_gap_eV": 1.32, "r2scan_rvv10_gap_without_spin_orbit_coupling_eV": 0.51, "spin_orbit_coupling_included": true, "bare_ionisation_energy_eV": 5.59, "bare_electron_affinity_eV": 4.27}, "film": {"formula": "CaF2", "space_group": "Fm-3m", "lattice_lengths_A": [5.427, 5.427, 5.427], "face": "(111)", "cells_in_the_ending": 1, "outer_planes_before_relaxing": "F, Ca at 0.8 Å, F at 1.6 Å", "on_the_relaxed_bare_face": "each element's outermost atom lies at a depth of 0.0 Å for F and 0.7 Å for Ca", "note": "The lattice lengths are the unstrained crystal's, and the bare levels the strained film's.", "hse06_gap_eV": 9.49, "r2scan_rvv10_gap_without_spin_orbit_coupling_eV": 7.94, "spin_orbit_coupling_included": false, "bare_ionisation_energy_eV": 9.44, "bare_electron_affinity_eV": -0.05}, "fit": "4 cells of CaF₂(111) on 1 of Cu₂S(102), with [10-1] along [010], in 54.2 Å² and 156 atoms; the film is strained by +3.4% and +2.8% in the plane and −2.9% along its normal", "values": {"valence_offset_eV": -4.78, "conduction_offset_eV": 3.4, "work_of_separation_J_per_m2": 0.6, "shortest_distance_across_A": 2.12, "interface_dipole_eV": -0.92, "alignment": "straddling (type I), with the lower conduction edge in Cu₂S and the higher valence edge in Cu₂S"}, "standard_errors": {}, "definitions": {"valence_offset_eV": "The film's valence edge less the substrate's.", "conduction_offset_eV": "The film's conduction edge less the substrate's.", "work_of_separation_J_per_m2": "The energy to part the interface into two relaxed slabs, with the film still strained.", "shortest_distance_across_A": "The shortest distance between an atom of the substrate and one of the film.", "interface_dipole_eV": "How far joining raises the film's levels against the substrate's, from where a common vacuum level puts them."}, "search": ["the learned potential PET-MAD, with D3's dispersion, relaxed 32 placings, and has a work of separation of 0.72 J/m² for this one", "Cu₂S ends, before relaxing and in one cell of its face, in Cu₃, Cu₂S₄ at 1.1 Å, Cu₃ at 2.2 Å", "CaF₂ ends, before relaxing and in one cell of its face, in F, Ca at 0.8 Å, F at 1.6 Å"], "other_endings": [], "bonding": "shortest distance across 2.12 Å (F–Cu, the film's atom first); contacts within 1.17 times their covalent radii and 0.7 Å of both atoms' shortest: F–Cu 1.8 per nm² at 2.12 Å, Ca–S 5.5 per nm² at 3.00–3.11 Å", "structure": {"cell_A": [[3.968, 0.0, 0.0], [0.0, 13.659, 0.0], [0.0, 0.0, 53.76]], "symbols": "Cu Cu Cu S S Cu Cu S S Cu Cu Cu Cu Cu Cu S S Cu Cu S S Cu Cu Cu Cu Cu Cu S S Cu Cu S S Cu Cu Cu Cu Cu Cu S S Cu Cu S S Cu Cu Cu Cu Cu Cu S S Cu Cu S S Cu Cu Cu Cu Cu Cu S S Cu Cu S S Cu Cu Cu Cu Cu Cu S S Cu Cu S S Cu Cu Cu F Ca F F Ca F F Ca F F Ca F F Ca F F Ca F F Ca F F Ca F F Ca F F Ca F F Ca F F Ca F F Ca F F Ca F F Ca F F Ca F F Ca F F Ca F F Ca F F Ca F F Ca F F Ca F F Ca F F Ca F", "substrate_atoms": 84, "positions_from_the_learned_potential_A": [[1.91, 0.83, 7.48], [2.11, 7.95, 7.69], [3.94, 3.97, 8.08], [3.9, 13.42, 7.31], [1.58, 10.09, 7.56], [3.54, 11.16, 7.72], [1.98, 5.47, 8.12], [1.96, 3.07, 7.89], [3.94, 6.67, 7.72], [1.17, 12.66, 9.03], [0.18, 8.63, 9.05], [3.83, 1.24, 9.04], [1.45, 3.65, 10.16], [2.12, 10.28, 9.74], [0.12, 5.94, 9.9], [0.01, 2.07, 11.1], [2.02, 12.26, 11.03], [0.05, 13.42, 11.19], [1.52, 7.88, 11.14], [2.1, 5.65, 11.09], [3.56, 9.07, 11.17], [1.98, 1.76, 12.15], [0.65, 10.86, 12.15], [3.32, 4.04, 12.16], [1.33, 5.94, 13.23], [2.64, 12.78, 13.23], [3.96, 8.22, 13.24], [0.01, 4.43, 14.3], [1.97, 1.01, 14.3], [0.01, 2.15, 14.3], [1.99, 10.14, 14.31], [1.99, 7.86, 14.32], [3.96, 11.27, 14.32], [1.98, 4.06, 15.38], [0.65, 13.17, 15.38], [3.32, 6.34, 15.39], [1.33, 8.25, 16.45], [2.64, 1.43, 16.46], [3.96, 10.53, 16.47], [0.01, 6.74, 17.53], [1.97, 3.32, 17.53], [0.01, 4.46, 17.53], [1.99, 12.44, 17.54], [1.99, 10.16, 17.55], [3.96, 13.58, 17.55], [1.98, 6.37, 18.6], [0.65, 1.81, 18.61], [3.32, 8.65, 18.62], [1.33, 10.56, 19.68], [2.64, 3.73, 19.69], [3.96, 12.83, 19.7], [0.01, 9.04, 20.76], [1.97, 5.63, 20.76], [0.01, 6.76, 20.76], [1.99, 1.09, 20.77], [1.99, 12.47, 20.78], [3.96, 2.22, 20.78], [1.98, 8.68, 21.83], [0.65, 4.12, 21.84], [3.32, 10.95, 21.85], [1.33, 12.86, 22.91], [2.64, 6.04, 22.92], [3.96, 1.48, 22.93], [0.15, 11.21, 23.97], [1.61, 7.83, 23.93], [3.55, 8.98, 23.89], [2.0, 3.48, 23.98], [1.98, 1.16, 23.98], [3.96, 4.57, 24.03], [2.12, 10.91, 25.08], [0.17, 6.51, 25.24], [3.34, 13.19, 24.76], [1.3, 1.98, 25.98], [2.25, 8.32, 26.06], [3.54, 4.02, 26.2], [0.09, 0.15, 26.9], [2.03, 10.34, 27.28], [0.06, 11.53, 26.81], [1.81, 5.9, 27.28], [1.63, 3.65, 27.44], [3.77, 6.96, 27.39], [2.07, 13.16, 27.59], [0.16, 9.14, 27.58], [3.17, 2.01, 27.7], [1.85, 10.39, 46.45], [3.83, 9.25, 45.69], [1.85, 8.12, 44.95], [3.83, 9.25, 43.4], [1.84, 8.11, 42.66], [1.85, 10.39, 41.93], [1.85, 8.1, 40.34], [1.85, 10.38, 39.61], [3.83, 9.24, 38.88], [1.85, 10.38, 37.3], [3.83, 9.24, 36.57], [1.85, 8.11, 35.84], [3.84, 9.23, 34.22], [1.85, 8.09, 33.54], [1.87, 10.4, 32.76], [1.87, 8.13, 31.2], [1.89, 10.37, 30.5], [3.88, 9.27, 29.74], [3.84, 6.98, 46.45], [1.85, 5.84, 45.69], [3.84, 4.7, 44.95], [1.85, 5.83, 43.4], [3.83, 4.69, 42.66], [3.83, 6.97, 41.93], [3.83, 4.69, 40.34], [3.83, 6.97, 39.61], [1.85, 5.83, 38.88], [3.83, 6.97, 37.3], [1.85, 5.83, 36.57], [3.83, 4.69, 35.84], [1.85, 5.82, 34.23], [3.82, 4.68, 33.54], [3.84, 6.94, 32.74], [3.81, 4.62, 31.18], [3.83, 6.93, 30.48], [1.83, 5.83, 29.79], [1.85, 3.57, 46.45], [3.83, 2.42, 45.69], [1.85, 1.29, 44.95], [3.83, 2.42, 43.4], [1.84, 1.28, 42.66], [1.85, 3.56, 41.93], [1.85, 1.27, 40.34], [1.85, 3.55, 39.61], [3.83, 2.41, 38.88], [1.85, 3.55, 37.3], [3.83, 2.41, 36.57], [1.85, 1.28, 35.84], [3.82, 2.41, 34.23], [1.84, 1.28, 33.56], [1.84, 3.55, 32.76], [1.82, 1.26, 31.21], [1.81, 3.57, 30.48], [3.76, 2.31, 29.68], [3.84, 0.15, 46.45], [1.85, 12.67, 45.69], [3.84, 11.53, 44.95], [1.85, 12.66, 43.4], [3.83, 11.52, 42.66], [3.83, 0.14, 41.93], [3.83, 11.52, 40.34], [3.83, 0.14, 39.61], [1.85, 12.66, 38.88], [3.83, 0.14, 37.3], [1.85, 12.66, 36.57], [3.83, 11.52, 35.84], [1.85, 12.66, 34.23], [3.84, 11.51, 33.56], [3.82, 0.14, 32.78], [3.87, 11.54, 31.18], [3.84, 0.13, 30.55], [1.89, 12.69, 29.66]], "relaxed_positions_A": [[1.91, 0.83, 7.48], [2.11, 7.95, 7.69], [3.94, 3.97, 8.08], [3.9, 13.42, 7.31], [1.58, 10.09, 7.56], [3.54, 11.16, 7.72], [1.98, 5.47, 8.12], [1.96, 3.07, 7.89], [3.94, 6.67, 7.72], [1.17, 12.66, 9.03], [0.18, 8.63, 9.05], [3.83, 1.24, 9.04], [1.45, 3.65, 10.16], [2.12, 10.28, 9.74], [0.12, 5.94, 9.9], [0.01, 2.07, 11.1], [2.02, 12.26, 11.03], [0.05, 13.42, 11.19], [1.52, 7.88, 11.14], [2.1, 5.65, 11.09], [3.56, 9.07, 11.17], [1.98, 1.76, 12.15], [0.65, 10.86, 12.15], [3.32, 4.04, 12.16], [1.33, 5.94, 13.23], [2.64, 12.78, 13.23], [3.96, 8.22, 13.24], [0.01, 4.43, 14.3], [1.97, 1.01, 14.3], [0.01, 2.15, 14.3], [1.99, 10.14, 14.31], [1.99, 7.86, 14.32], [3.96, 11.27, 14.32], [1.98, 4.06, 15.38], [0.65, 13.17, 15.38], [3.32, 6.34, 15.39], [1.33, 8.25, 16.45], [2.64, 1.43, 16.46], [3.96, 10.53, 16.47], [0.01, 6.74, 17.53], [1.97, 3.32, 17.53], [0.01, 4.46, 17.53], [1.99, 12.44, 17.54], [1.99, 10.16, 17.55], [3.96, 13.58, 17.55], [1.98, 6.37, 18.6], [0.65, 1.81, 18.61], [3.32, 8.65, 18.62], [1.33, 10.56, 19.68], [2.64, 3.73, 19.69], [3.96, 12.83, 19.7], [0.01, 9.04, 20.76], [1.97, 5.63, 20.76], [0.01, 6.76, 20.76], [1.99, 1.09, 20.77], [1.99, 12.47, 20.78], [3.96, 2.22, 20.78], [1.98, 8.68, 21.83], [0.65, 4.12, 21.84], [3.32, 10.95, 21.85], [1.33, 12.86, 22.91], [2.64, 6.04, 22.92], [3.96, 1.48, 22.93], [0.15, 11.22, 23.99], [1.61, 7.83, 23.93], [3.55, 8.98, 23.9], [2.0, 3.47, 23.99], [1.98, 1.16, 24.0], [3.96, 4.57, 24.03], [2.13, 10.89, 25.11], [0.14, 6.5, 25.25], [3.32, 13.18, 24.81], [1.32, 1.99, 26.0], [2.28, 8.3, 26.06], [3.51, 4.0, 26.18], [0.11, 0.16, 26.99], [2.05, 10.34, 27.35], [0.09, 11.5, 26.76], [1.83, 5.89, 27.16], [1.63, 3.65, 27.47], [3.78, 6.94, 27.42], [2.1, 13.01, 27.5], [0.2, 9.1, 27.54], [3.22, 2.06, 27.69], [1.86, 10.39, 46.41], [3.85, 9.24, 45.66], [1.86, 8.11, 44.91], [3.84, 9.24, 43.36], [1.85, 8.1, 42.62], [1.86, 10.38, 41.89], [1.86, 8.09, 40.31], [1.86, 10.37, 39.58], [3.84, 9.24, 38.85], [1.86, 10.37, 37.26], [3.84, 9.23, 36.53], [1.86, 8.1, 35.8], [3.85, 9.23, 34.22], [1.87, 8.09, 33.49], [1.88, 10.39, 32.76], [1.89, 8.13, 31.21], [1.9, 10.36, 30.45], [3.89, 9.24, 29.78], [3.85, 6.97, 46.41], [1.86, 5.83, 45.66], [3.85, 4.69, 44.91], [1.86, 5.82, 43.36], [3.84, 4.68, 42.62], [3.84, 6.96, 41.89], [3.84, 4.68, 40.31], [3.84, 6.96, 39.58], [1.86, 5.82, 38.85], [3.84, 6.96, 37.26], [1.86, 5.82, 36.53], [3.84, 4.68, 35.8], [1.86, 5.82, 34.23], [3.84, 4.67, 33.49], [3.85, 6.93, 32.75], [3.82, 4.59, 31.2], [3.84, 6.92, 30.46], [1.84, 5.82, 29.91], [1.86, 3.56, 46.41], [3.85, 2.41, 45.66], [1.86, 1.28, 44.91], [3.84, 2.41, 43.36], [1.85, 1.27, 42.62], [1.86, 3.55, 41.89], [1.86, 1.27, 40.31], [1.86, 3.54, 39.58], [3.84, 2.41, 38.85], [1.86, 3.54, 37.26], [3.84, 2.4, 36.53], [1.86, 1.27, 35.8], [3.84, 2.39, 34.23], [1.85, 1.27, 33.5], [1.85, 3.53, 32.78], [1.84, 1.25, 31.2], [1.82, 3.56, 30.46], [3.78, 2.31, 29.72], [3.85, 0.14, 46.41], [1.86, 12.66, 45.66], [3.85, 11.52, 44.91], [1.86, 12.65, 43.36], [3.84, 11.51, 42.62], [3.84, 0.13, 41.89], [3.84, 11.51, 40.31], [3.84, 0.13, 39.58], [1.86, 12.65, 38.85], [3.84, 0.13, 37.26], [1.86, 12.65, 36.53], [3.84, 11.51, 35.8], [1.86, 12.65, 34.23], [3.85, 11.51, 33.5], [3.83, 0.12, 32.76], [3.88, 11.52, 31.18], [3.86, 0.1, 30.47], [1.91, 12.66, 29.7]], "largest_force_eV_per_A": 0.068}, "notes_on_the_results": {"warnings": ["Alone, the slab of Cu₂S has rearranged, moving an atom of Cu by 1.3 Å, much as in the joined cell. Its bare levels are that slab's, and the work is measured against it."]}, "run_times": ["structure search with the learned potential PET-MAD and D3 (156 atoms): 319 s on 16 vCPUs (AMD EPYC).", "r²SCAN+rVV10 potentials and edges of a bulk crystal in our DFT code, 2 runs (3 to 12 atoms): 9 to 11 s each on 16 vCPUs (Intel Xeon).", "HSE06 band edges of a bulk crystal in our DFT code, 2 runs (3 to 12 atoms): 5 to 13 s each on 16 vCPUs (AMD EPYC, Intel Xeon).", "r²SCAN+rVV10 relaxation of a slab in our DFT code, 3 runs (72 to 156 atoms): 110 to 1,455 s each on 16 vCPUs (Intel Xeon).", "r²SCAN+rVV10 single point of a slab in our DFT code, 3 runs (72 to 156 atoms): 68 to 252 s each on 16 vCPUs (Intel Xeon)."]}